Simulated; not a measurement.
{"property": "how strain changes a point defect's energies", "host": "4H-SiC", "formula": "SiC", "defect": "an interstitial Ta", "symbol": "Ta_i", "method": "Plane-wave PAW DFT, in a supercell of 400 sites with one k-point at Γ, Gaussian smearing of 0.01 eV and no symmetry, at 0 K and without vibrations, dispersion or spin–orbit coupling. Each charge starts from its own lowest site, structure and spin, which a search of many sites, rebonded shapes and random moves had found in r²SCAN and HSE06, without strain. HSE06 relaxed the atoms to 0.005 eV/Å without strain, and to 0.01 at each strain of the series. DD-r²SCAN and r²SCAN each moved the atoms again, without strain. Each method has its own lattice and elastic constants, and its cutoff's middle is 390 eV in HSE06, 450 eV in DD-r²SCAN and 450 eV in r²SCAN. DD-r²SCAN is a dielectric-dependent global hybrid on r²SCAN, whose 15.1% of exact exchange is the inverse of r²SCAN's optical permittivity. G₀W₀ gives only the slope of the host's gap, on r²SCAN's orbitals and lattice and among 6×6×2 k-points. Each relaxed cell was searched for lower electronic states, with an open shell's net spin held. A strained one starts from the unstrained structure and magnetic order, so another form may come lower under strain. Dipoles come from the stress less the perfect supercell's, averaged over the defect's own symmetry. Charged formation energies have Kumagai and Oba's correction, with r²SCAN's static permittivity and its slope in the strain. Their dipoles take the band edge's own slope, in place of the program's estimated offset.", "known_error": "Against measurements, and as a share of their mean size, HSE06 missed the volumes of 12 dopants in Si, Ge, GaAs and diamond by 20% on average, the pressure shifts of 16 levels in Si, Ge, GaAs and InP by 19%, and the traceless dipoles of 6 defects in Si and diamond by 26%, with every clear sign right. Most of those levels' shifts are largely the band's own. No other host was checked, and so no oxide or nitride.", "definitions": "Strain and stress are positive in tension. The conventional cell's a lies along x and its b in the plane of x and y, and tensors are listed as xx, yy, zz, yz, xz and xy. The elastic dipole is minus the formation energy's slope in the strain, with the atoms' chemical potentials fixed. The relaxation volume is that energy's slope in the pressure, where 1 Å³ is 6.24 meV/GPa. It's the crystal's change of volume at a fixed number of sites. An atom's listed neighbours are only its nearest, and may leave out bonds that are over about a tenth longer. A charged defect's values depend on where its electrons go, and have the Fermi level tied to the valence band's top unless they name the conduction band. Where a strain splits either edge, dipoles and slopes take its mean, while the series takes the highest valence state and the lowest conduction one. Under biaxial strain the crystal is a film on the named plane with a free face, and under uniaxial stress a bar along the named direction with free sides, both by linear elasticity. Slopes are for the printed orientation under each equivalent plane or direction. The series takes at each sign the one that lowers the energy most, as if the defect could turn. Each charge is oriented and turned by itself, so the difference of two charges' printed slopes needn't be a level's. The values hold only for the printed form and its copies under the host's symmetry. Any form on an unlike site or along an unlike bond (basal instead of along c, or the reverse) wasn't strained, though it can lie close in energy and have slopes of the other sign.", "notes": ["By the search it can also take the charge -1, 0 and +4, at which it wasn't strained.", "At a biaxial strain of +2% in HSE06, the charge +1 may have changed its form, as an atom moved 0.35 Å."], "host_crystal": {"space_group": "P6_3mc", "a_b_c_Å": {"HSE06": [3.073, 3.073, 10.056], "DD-r²SCAN": [3.069, 3.069, 10.048], "r²SCAN": [3.078, 3.078, 10.077]}, "volume_per_atom_Å3": {"HSE06": 10.28, "DD-r²SCAN": 10.25, "r²SCAN": 10.33}, "bulk_modulus_GPa": {"HSE06": 233, "DD-r²SCAN": 235, "r²SCAN": 227}, "elastic_constants_in_HSE06_GPa": {"C11": 528, "C12": 115, "C13": 58, "C33": 577, "C44": 171, "C66": 207}, "band_gap_eV": {"HSE06": 3.15, "DD-r²SCAN": 3.51, "r²SCAN": 2.61}, "gap_under_pressure_meV_per_GPa": {"HSE06": 2.4, "DD-r²SCAN": 3.0, "r²SCAN": 2.2, "G₀W₀": 4.4}, "dipole_to_add_per_unit_charge_for_the_conduction_band_in_HSE06_eV": [-2.6, -2.6, 6.7, 0.0, 0.0, 0.0]}, "states": [{"charge": 3, "net_spin_μB": 0, "structure_in_HSE06": {"point_group_within_0.1_Å": "m", "in_words": "One Ta lies between the sites, with 1 C at 1.92 Å, 4 C at 2.18 to 2.32 Å, 1 Si at 2.26 Å, 4 Si at 2.42 to 2.50 Å, 1 C at 2.64 Å and 1 Si at 2.73 Å. The host's other largest moves are Si by 0.64 Å.", "nearest_atoms_Å": ["Ta 0.00 0.00 0.00", "C 1.29 0.75 1.21", "C -0.30 -1.95 0.94", "C -1.84 0.72 0.94", "Si 1.40 0.81 -1.58", "C -0.33 1.61 -1.65", "C 1.23 -1.09 -1.64", "Si -0.32 -2.13 -1.10", "Si -2.01 0.79 -1.10", "Si -0.34 1.77 1.73", "Si 1.36 -1.17 1.73", "C -1.82 -1.05 -1.60", "Si -1.89 -1.09 1.63"]}, "Bader_charges_and_volumes_in_HSE06": "Ta +1.31 e and 11.2 Å³; the perfect host's C -2.87 e and 16.3 Å³; the perfect host's Si +2.87 e and 4.3 Å³", "elastic_dipole_eV": {"HSE06": [26.0, 27.3, 24.7, 0.6, 1.1, -1.1], "DD-r²SCAN": [26.4, 27.7, 25.9, 0.6, 1.1, -1.2], "r²SCAN": [26.2, 27.4, 26.1, 0.6, 1.1, -1.0]}, "relaxation_volume_Å3": {"HSE06": 17.9, "DD-r²SCAN": 18.2, "r²SCAN": 18.8}, "relaxation_volume_with_the_Fermi_level_at_the_conduction_band_Å3": {"HSE06": 19.1, "DD-r²SCAN": 19.6, "r²SCAN": 19.8}, "slopes_of_the_formation_energy": {"meV_per_%_of_biaxial_strain": {"(0 0 1)": {"HSE06": -485, "DD-r²SCAN": -494, "r²SCAN": -490}}, "meV_per_%_of_strain_under_uniaxial_stress": {"[1 0 0], [1 1 0]": {"HSE06": -184, "DD-r²SCAN": -189, "r²SCAN": -189}, "[0 1 0]": {"HSE06": -207, "DD-r²SCAN": -213, "r²SCAN": -210}}}}, {"charge": 2, "net_spin_μB": 1, "structure_in_HSE06": {"point_group_within_0.04_Å": "m", "in_words": "One Ta lies between the sites, with 1 C at 2.03 Å, 2 C at 2.19 Å, 3 Si at 2.25 to 2.33 Å, 2 C at 2.35 Å, 1 C at 2.50 Å, 2 Si at 2.50 Å and 1 Si at 2.67 Å. One Si has 1 C at 1.76 Å, 2 C at 1.91 Å and 1 Ta at 2.25 Å, and lies 0.55 Å from a site of Si, which in the perfect crystal has 4 neighbours at a mean 1.89 Å. The largest moments, in μB, are 0.38 on Ta.", "nearest_atoms_Å": ["Si 0.75 0.44 -0.72", "Ta -0.75 -0.44 0.72", "C 2.27 1.31 -0.92", "C -0.96 1.26 -0.89", "C 0.61 -1.46 -0.89", "C 0.63 0.37 1.96", "C -0.96 -2.36 1.74", "C -2.52 0.35 1.74", "Si -0.95 -2.52 -0.31", "Si -2.65 0.44 -0.31", "Si -0.94 1.35 2.46", "Si 0.70 -1.49 2.46", "C -2.46 -1.42 -0.82", "Si -2.55 -1.47 2.40"]}, "Bader_charges_and_volumes_in_HSE06": "Ta +1.04 e and 11.5 Å³; Si +2.51 e and 5.6 Å³", "elastic_dipole_eV": {"HSE06": [25.5, 26.6, 25.6, -0.6, -1.0, -1.0], "DD-r²SCAN": [25.9, 27.1, 26.8, -0.6, -1.0, -1.1], "r²SCAN": [25.6, 26.5, 27.2, -0.5, -0.9, -0.8]}, "relaxation_volume_Å3": {"HSE06": 17.8, "DD-r²SCAN": 18.2, "r²SCAN": 18.7}, "relaxation_volume_with_the_Fermi_level_at_the_conduction_band_Å3": {"HSE06": 18.6, "DD-r²SCAN": 19.1, "r²SCAN": 19.4}, "slopes_of_the_formation_energy": {"meV_per_%_of_biaxial_strain": {"(0 0 1)": {"HSE06": -471, "DD-r²SCAN": -481, "r²SCAN": -473}}, "meV_per_%_of_strain_under_uniaxial_stress": {"[1 0 0], [1 1 0]": {"HSE06": -179, "DD-r²SCAN": -184, "r²SCAN": -184}, "[0 1 0]": {"HSE06": -200, "DD-r²SCAN": -207, "r²SCAN": -200}}}}, {"charge": 1, "net_spin_μB": 0, "structure_in_HSE06": {"point_group_within_0.1_Å": "m", "in_words": "One Ta lies between the sites, with 6 C at 2.11 to 2.44 Å, 3 Si at 2.25 to 2.27 Å and 3 Si at 2.50 to 2.65 Å. The host's other largest moves are Si by 0.47 Å.", "nearest_atoms_Å": ["Ta 0.00 0.00 0.00", "C -1.47 -0.85 1.25", "C 0.16 1.91 1.09", "C 1.74 -0.82 1.09", "Si -1.58 -0.92 -1.31", "Si 0.14 2.05 -0.96", "Si 1.84 -0.90 -0.96", "C -1.46 0.97 -1.57", "C 0.12 -1.75 -1.57", "C 1.67 0.96 -1.51", "Si -1.51 0.99 1.73", "Si 0.10 -1.80 1.73", "Si 1.74 1.00 1.72"]}, "Bader_charges_and_volumes_in_HSE06": "Ta +0.66 e and 12.0 Å³", "elastic_dipole_eV": {"HSE06": [27.1, 26.4, 25.2, 1.4, 2.4, 0.7], "DD-r²SCAN": [27.4, 26.8, 26.9, 1.3, 2.2, 0.5], "r²SCAN": [26.9, 25.9, 27.5, 1.3, 2.2, 0.8]}, "relaxation_volume_Å3": {"HSE06": 18.1, "DD-r²SCAN": 18.4, "r²SCAN": 18.9}, "relaxation_volume_with_the_Fermi_level_at_the_conduction_band_Å3": {"HSE06": 18.5, "DD-r²SCAN": 18.9, "r²SCAN": 19.3}, "slopes_of_the_formation_energy": {"meV_per_%_of_biaxial_strain": {"(0 0 1)": {"HSE06": -485, "DD-r²SCAN": -493, "r²SCAN": -479}}, "meV_per_%_of_strain_under_uniaxial_stress": {"[1 0 0], [1 1 0]": {"HSE06": -196, "DD-r²SCAN": -200, "r²SCAN": -198}, "[0 1 0]": {"HSE06": -183, "DD-r²SCAN": -190, "r²SCAN": -180}}}}], "levels": [{"transition": "(+3/+2)", "above_the_valence_band_eV": {"HSE06": 1.08, "DD-r²SCAN": 1.13, "r²SCAN": 0.64}, "growth_of_its_distance_from_the_valence_band_meV_per_GPa": {"HSE06": -1, "DD-r²SCAN": 0, "r²SCAN": -1}, "growth_of_its_distance_from_the_conduction_band_meV_per_GPa": {"HSE06": 3, "DD-r²SCAN": 3, "r²SCAN": 3}}, {"transition": "(+2/+1)", "above_the_valence_band_eV": {"HSE06": 1.62, "DD-r²SCAN": 1.75, "r²SCAN": 1.2}, "growth_of_its_distance_from_the_valence_band_meV_per_GPa": {"HSE06": 1, "DD-r²SCAN": 2, "r²SCAN": 1}, "growth_of_its_distance_from_the_conduction_band_meV_per_GPa": {"HSE06": 1, "DD-r²SCAN": 1, "r²SCAN": 1}}], "agreement_of_the_methods": "Each of the defect's volumes and slopes has 3 methods. Of the 15 that aren't close to zero, they agree on every sign, and their range is a median 3% of the largest size.", "series_in_HSE06": {"hydrostatic_pressure": {"volume_change_%": [-1.5, 0.0, 1.5], "pressure_GPa": [3.6, 0.0, -3.38], "band_gap_eV": [3.154, 3.146, 3.137], "charge_+3": {"change_in_formation_energy_meV": [396, 0, -382], "the_same_at_the_conduction_band_meV": [420, 0, -409], "mean_distance_from_Ta_to_its_1_nearest_C_Å": [1.914, 1.919, 1.924]}, "charge_+2": {"change_in_formation_energy_meV": [395, 0, -381], "the_same_at_the_conduction_band_meV": [411, 0, -399], "mean_distance_from_Ta_to_its_3_nearest_C_Å": [2.128, 2.137, 2.146]}, "charge_+1": {"change_in_formation_energy_meV": [400, 0, -387], "the_same_at_the_conduction_band_meV": [408, 0, -396], "mean_distance_from_Ta_to_its_5_nearest_C_Å": [2.236, 2.247, 2.259]}, "(+3/+2)_above_the_valence_band_eV": [1.082, 1.083, 1.084], "(+2/+1)_above_the_valence_band_eV": [1.627, 1.622, 1.616]}, "biaxial_strain_on_(0 0 1)": {"strain_%": [-2.0, -1.0, 0.0, 1.0, 2.0], "stress_GPa": [-13.71, -6.58, 0.0, 6.06, 11.62], "volume_change_per_unit_strain": 1.8, "band_gap_eV": [2.986, 3.073, 3.146, 3.145, 3.042], "rise_of_the_valence_top_beyond_its_mean_slope_meV": [14, 3, 0, 62, 158], "charge_+3": {"change_in_formation_energy_meV": [1018, 497, 0, -300, -501], "the_same_at_the_conduction_band_meV": [539, 278, 0, -303, -812], "mean_distance_from_Ta_to_its_1_nearest_C_Å": [1.903, 1.911, 1.919, 1.926, 1.936]}, "charge_+2": {"change_in_formation_energy_meV": [964, 476, 0, -353, -661], "the_same_at_the_conduction_band_meV": [644, 330, 0, -355, -869], "mean_distance_from_Ta_to_its_3_nearest_C_Å": [2.112, 2.124, 2.137, 2.15, 2.165]}, "charge_+1": {"change_in_formation_energy_meV": [933, 475, 0, -446, -903], "the_same_at_the_conduction_band_meV": [773, 402, 0, -446, -1007], "mean_distance_from_Ta_to_its_5_nearest_C_Å": [2.23, 2.237, 2.247, 2.259, 2.274]}, "(+3/+2)_above_the_valence_band_eV": [1.028, 1.061, 1.083, 1.029, 0.922], "(+2/+1)_above_the_valence_band_eV": [1.591, 1.621, 1.622, 1.529, 1.38]}, "uniaxial_stress_along_[1 0 0]_unless_another_is_named": {"strain_%": [-1.0, 0.0, 1.0], "stress_GPa": [-5.12, 0.0, 4.87], "volume_change_per_unit_strain": 0.71, "band_gap_eV": [3.04, 3.146, 3.068], "rise_of_the_valence_top_beyond_its_mean_slope_meV": [55, 0, 50], "charge_+3": {"direction": ["[1 0 0]", null, "[0 1 0]"], "change_in_formation_energy_meV": [348, 0, -68], "the_same_at_the_conduction_band_meV": [30, 0, -302], "mean_distance_from_Ta_to_its_1_nearest_C_Å": [1.915, 1.919, 1.922]}, "charge_+2": {"direction": ["[1 0 0]", null, "[0 1 0]"], "change_in_formation_energy_meV": [287, 0, -110], "the_same_at_the_conduction_band_meV": [75, 0, -266], "mean_distance_from_Ta_to_its_3_nearest_C_Å": [2.132, 2.137, 2.143]}, "charge_+1": {"direction": ["[0 1 0]", null, "[1 0 0]"], "change_in_formation_energy_meV": [231, 0, -159], "the_same_at_the_conduction_band_meV": [125, 0, -237], "mean_distance_from_Ta_to_its_5_nearest_C_Å": [2.239, 2.247, 2.25]}, "(+3/+2)_above_the_valence_band_eV": [1.022, 1.083, 1.04], "(+2/+1)_above_the_valence_band_eV": [1.566, 1.622, 1.573]}}, "run_times": ["HSE06 relaxation and search for lower states of the perfect supercell, in the DFT code (400 atoms): 36 s on one H200.", "HSE06 relaxation and search for lower states, in the DFT code, 3 runs (401 atoms): 38 to 50 s each on one H200.", "HSE06 relaxations and searches for lower states under strain of the perfect supercell, in the DFT code, 4 runs (400 atoms): 63 to 113 s each on one H200.", "HSE06 relaxations and searches for lower states under strain, in the DFT code, 3 runs (401 atoms): 279 to 390 s each on one H200.", "DD-r²SCAN relaxation and search for lower states of the perfect supercell, in the DFT code (400 atoms): 45 s on one H100.", "DD-r²SCAN relaxation and search for lower states, in the DFT code, 3 runs (401 atoms): 55 to 76 s each on one H200.", "r²SCAN relaxation and search for lower states of the perfect supercell, in the DFT code (400 atoms): 122 s on 16 vCPUs (AMD EPYC).", "r²SCAN relaxation and search for lower states, in the DFT code, 3 runs (401 atoms): 280 to 628 s each on 16 vCPUs (Intel Xeon)."]}